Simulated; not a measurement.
{"title": "A molecule breaks one of a surface atom's bonds (the etchant: Cl₂; the proton's relay: none; the surface: Ge(111), with one Br on each top Ge atom; the site: 1; the bond: to *Ge (a back bond); the atom's end groups: Br₂; the atom's bonds to the solid: 2; the earlier steps: 1 × Br₂)", "sort": "a molecule breaks one of a surface atom's bonds", "series": [{"series": "A molecule breaks one of a surface atom's bonds (the proton's relay: none; the surface: Ge(111), with one Br on each top Ge atom; the site: 1; the bond: to *Ge (a back bond); the atom's end groups: Br₂; the atom's bonds to the solid: 2; the earlier steps: 1 × Br₂)", "what_changes": "the etchant", "here": "Cl₂"}, {"series": "A molecule breaks one of a surface atom's bonds (the etchant: Cl₂; the proton's relay: none; the atom's end groups: Br₂; the atom's bonds to the solid: 2; the earlier steps: 1 × Br₂; the kind of bond: one to the solid)", "what_changes": "the surface and its site", "here": "Ge(111), with one Br on each top Ge atom; site 1; (*Ge)₂GeBr₂; bond to *Ge (a back bond)"}, {"series": "A molecule breaks one of a surface atom's bonds (the etchant: Cl₂; the proton's relay: none; the surface: Ge(111), with one Br on each top Ge atom; the site: 1; the atom's end groups at first: Br; the kind of bond: one to the solid; the earlier steps' gas: Br₂)", "what_changes": "the number of earlier steps on that atom", "here": "1, (*Ge)₂GeBr₂, bond to *Ge (a back bond)"}], "method": "The structures were to be converged with r²SCAN+rVV10 on a slab, in the DFT code, after any search for them with a learned potential.", "no_result": "The search with the potential found no path. Nor did the potential find a product that holds together.", "run_times": ["r²SCAN+rVV10 relaxation, with the learned potential PET-MAD choosing the steps, 10 runs (72 to 76 atoms): 64 to 265 s each on 16 vCPUs (AMD EPYC, Intel Xeon).", "r²SCAN+rVV10 single point, with a search for lower electronic states, 10 runs (72 to 76 atoms): 94 to 575 s each on 16 vCPUs (AMD EPYC, AMD EPYC 9755, Intel Xeon).", "search for the lowest product with the learned potential PET-MAD and D3(BJ), 4 runs (74 to 76 atoms): 319 to 372 s each on 16 vCPUs (AMD EPYC, Intel Xeon).", "r²SCAN+rVV10 relaxation of a molecule in the DFT code, with the learned potential PET-MAD choosing the steps, 2 runs (2 atoms): 9 to 10 s each on 8 vCPUs (AMD EPYC).", "r²SCAN+rVV10 single point of a molecule in the DFT code, with a search for lower electronic states, 2 runs (2 atoms): 12 to 13 s each on 8 vCPUs (AMD EPYC).", "relaxations with the learned potential PET-MAD and D3(BJ) (74 atoms): 257 s on 8 vCPUs (AMD EPYC).", "search for the step's paths with the learned potential PET-MAD and D3(BJ), 2 runs (76 atoms): 2,014 to 3,587 s each on 16 vCPUs (AMD EPYC, Intel Xeon).", "starts for a second search with the learned potential PET-MAD and D3(BJ), 2 runs (76 atoms): 279 to 318 s each on 8 vCPUs (AMD EPYC).", "searches for saddles and their ends with a learned potential, and not DFT, 2 runs (76 atoms): 89 to 192 s each on one shared H100.", "rev-vdW-DF2 single point of a molecule in the DFT code, with a search for lower electronic states (2 atoms): 9 s on 8 vCPUs (AMD EPYC).", "RPBE single point of a molecule in the DFT code, with a search for lower electronic states (2 atoms): 5 s on 8 vCPUs (AMD EPYC).", "HSE06-D3(BJ) single point of a molecule in the DFT code, with a search for lower electronic states (2 atoms): 9 s on 8 vCPUs (AMD EPYC).", "rev-vdW-DF2 single point, with a search for lower electronic states, 2 runs (74 to 76 atoms): 169 to 175 s each on 16 vCPUs (AMD EPYC).", "RPBE single point, with a search for lower electronic states, 2 runs (74 to 76 atoms): 221 to 227 s each on 16 vCPUs (Intel Xeon).", "HSE06-D3(BJ) single point, with a search for lower electronic states (74 atoms): 1,025 s on 16 vCPUs (Intel Xeon).", "HSE06-D3(BJ) single point, with a search for lower electronic states (76 atoms): 23 s on one H100.", "r²SCAN+rVV10 force constants by finite differences in the DFT code, 2 runs (74 to 76 atoms): 717 to 813 s each on 16 vCPUs (Intel Xeon).", "r²SCAN+rVV10 force constants by finite differences in the DFT code (2 atoms): 23 s on 8 vCPUs (AMD EPYC).", "search for open lines to the bond with the learned potential PET-MAD and D3(BJ) (76 atoms): 447 s on 16 vCPUs (AMD EPYC)."]}